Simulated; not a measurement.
{"reaction": "Ni(CH2CHCH2)Cp + (CH3)3CNH2 → Ni((CH3)3CNH)Cp + CH3CHCH2", "what": "Protolysis in the gas: the (CH3)3CNH of (CH3)3CNH2 takes the place of CH2CHCH2 on Ni, and that leaves with its H.", "abbreviations": {"Cp": "cyclopentadienyl, C5H5", "CH2CHCH2": "allyl"}, "about": "One reaction of two uncharged molecules in the gas. The first is a precursor for atomic layer or chemical vapour deposition, a fragment of one or the product of its earlier exchanges, and the other a co-reactant, etchant, by-product or radical that it may meet. Such reactions run where doses overlap, and are only analogues of those on a surface. The reaction was listed by rule, so the same pair may react faster in another way, and its molecules may never have been made. Each is taken as a monomer, though some, such as BH3 and many of Al's, dimerise. Formulas show which atoms are joined, and no multiple bonds.", "method": {"program": "PySCF 2.15.1, in Gaussian basis sets with density fitting. Elements beyond Kr have scalar-relativistic core potentials, and lighter ones no relativity.", "search": "The learned potential OrbMol-v2 searched each molecule's shapes, conformers and spins. It sought the path from random guesses with the bonds half made, and by drawing the free molecules together, and followed each saddle down on both sides. Isomers of one complex are taken to interconvert freely.", "structures": "The lowest few forms of each molecule and the lowest path's saddles were relaxed in ωB97X-D3(BJ), in def2-TZVP with def2-SVP on C and H. So were that path's intermediates, and the reactants' complex and the deepest one where the potential binds them by over 34 kJ/mol, in one whole spin. That functional also gave the harmonic vibrations (by finite differences), the dipoles, the Mayer bond orders and the Hirshfeld charges, whose free atoms are spherical, spin-restricted Hartree–Fock ones.", "energies": "Single points on those structures in def2-TZVPD, with no counterpoise correction. ωB97M-V is the main method, and each molecule has the spin that is lowest in it. Open shells are unrestricted, and so is a singlet saddle, pair's complex or molecule with a partly filled d shell, where ωB97X-D3(BJ) finds that lower. Those states were tested for stability only in that functional, from which the others start. The d⁰ molecules of Cr, Ru and Os were tested too, unless a doubt says otherwise, but are taken as open shells only where all four functionals prefer that by 8 kJ/mol or more, since exact exchange favours it. Other singlet molecules are restricted and untested. r²SCAN has no exact exchange, and usually puts barriers too low. Spin–orbit coupling is left out, but for the levels of free O, OH and halogen atoms, which are from separate first-order PBE0 runs in our DFT code.", "thermal_terms": "Ideal gases at 1 bar, of rigid rotors with unscaled harmonic vibrations, each in one conformer. The entropy of modes under about 100 cm⁻¹ is damped by Grimme's formula. All the methods share these terms.", "rates": "Transition-state theory from the free reactants over each saddle, with Eckart's tunnelling. That is in series with their meeting, as hard spheres 5 Å across, and with the products' parting, by detailed balance with such a meeting (or for a single product, with its falling apart at kT/h). They're forward rates, in the limit of high pressure, with any complex in a steady state. An error of 10 kJ/mol changes one eightfold at 300 °C. The shared entropies' error can be tenfold too, and isn't in the spread."}, "known_errors": ["Against measurements on small molecules, ωB97M-V missed three of our five marks. Its reaction enthalpies are off by 7 kJ/mol on average (8%) in 27 cases with no transition metal, which passed, and by 20 (24%) in 14 with one, which missed. Its 16 rates of abstraction are off threefold on average, which passed. Its 12 other rates are off twentyfold, and their changes between like cases by 106%, which missed. The worst are its only two of transition metals: Ti(NMe2)4 with NH3 is ten million times too slow, for no known reason, and Fe(CO)4 with H2, which changes spin, 20,000 times too fast. Its 20 activation energies are off by 7 kJ/mol (42%), which missed. In that order CCSD(T), which lacks that Ti case, is off by 6%, 16%, elevenfold, eightfold and 21%. Four more cases have no calculated rate. Nearly all the rates are of silanes and germanes, and none is of Mo, W, Ru, Rh or Ir, nor of an exchange between centres, a silylation, an addition to an oxo or a transfer of O.", "In 47 random cases with a rate, most of them small, a separate search from other random starts gave one over ten times higher in 1 (2%), by 300,000 times, and over ten times lower in 2.", "DFT refines only the potential's lowest saddle for a stage, unless that fails. "], "molecules": {"Ni(CH2CHCH2)Cp": {"spin": "singlet", "reacting_bonds": ["Ni–C 1.94 Å, order 0.55; summed over that group's 3 donor atoms, 1.96"], "charges_e": ["Ni +0.10"], "dipole_D": 0.98, "symmetry_number": 1}, "(CH3)3CNH2": {"spin": "singlet", "reacting_bonds": ["H–N 1.02 Å, order 0.99"], "dipole_D": 1.29, "symmetry_number": 1}, "Ni((CH3)3CNH)Cp": {"spin": "triplet", "other_spins_over_it_kJ_mol": {"singlet, as one determinant that mixes spins (⟨S²⟩ is 0.83 in ωB97M-V), so the pure spin's gap can be twice this": {"ωB97M-V": 39.6, "PW6B95-D3(BJ)": 36.0, "PBE0-D3(BJ)": 37.1, "r²SCAN-D4": 25.9}}, "reacting_bonds": ["Ni–N 1.80 Å, order 1.03"], "charges_e": ["Ni +0.24"], "dipole_D": 0.77, "symmetry_number": 1}, "CH3CHCH2": {"spin": "singlet", "reacting_bonds": ["H–C 1.10 Å, order 0.96"], "dipole_D": 0.39, "symmetry_number": 1}}, "reaction_enthalpy_at_298_K_kJ_mol": {"ωB97M-V": 37.3, "PW6B95-D3(BJ)": 34.9, "PBE0-D3(BJ)": 36.7, "r²SCAN-D4": 69.2, "range": "34.3 kJ/mol, 77% of their mean size", "signs": "agree"}, "of_which_zero_point_kJ_mol": -6.9, "ωB97M-V_reaction_free_energy_at_1_bar_kJ_mol": {"100 °C": 25.3, "200 °C": 22.9, "300 °C": 20.8, "400 °C": 18.8}, "paths": [{"whole_spin": "singlet", "tries": 184, "path": "The lowest found. A lower one may exist.", "stages": [{"saddle_between": "the reactants' complex and the products' complex, by descents on the potential, whose saddle is like this one", "imaginary_mode_cm-1": "1318i", "enthalpy_over_the_free_reactants_at_298_K_kJ_mol": {"ωB97M-V": 79.0, "PW6B95-D3(BJ)": 78.5, "PBE0-D3(BJ)": 65.9, "r²SCAN-D4": 60.1, "range": "18.9 kJ/mol, 27% of their mean size", "signs": "agree"}, "of_which_zero_point_kJ_mol": -7.4, "entropy_at_298_K_J_mol_K": -190.3, "parting": ["Ni–C 2.08 Å, order 0.61; summed over that group's 3 donor atoms, 0.93", "H–N 1.41 Å, order 0.31"], "forming": ["Ni–N 1.89 Å, order 0.70", "H–C 1.31 Å, order 0.65"], "charge_on_the_first_reactants_atoms_e": -0.02, "structure_Å": "Ni 0.00 0.00 0.00; C -2.95 -0.73 1.09; H -2.98 -1.01 2.15; H -3.89 -0.93 0.56; C -2.29 0.51 0.80; H -2.63 1.09 -0.06; C -1.14 0.95 1.45; H -0.88 0.51 2.42; H -0.84 2.00 1.32; C 2.08 0.30 -0.47; H 2.91 -0.11 0.11; C 1.36 -0.35 -1.53; H 1.58 -1.35 -1.91; C 0.41 0.56 -2.08; H -0.26 0.37 -2.92; C 0.42 1.70 -1.26; H -0.23 2.57 -1.35; C 1.47 1.55 -0.27; H 1.72 2.28 0.50; C 1.41 -3.19 0.49; H 2.11 -2.35 0.39; H 1.23 -3.62 -0.51; H 1.90 -3.97 1.10; C 0.10 -2.73 1.14; C 0.39 -2.08 2.49; H -0.54 -1.77 2.98; H 0.91 -2.79 3.16; H 1.02 -1.19 2.36; C -0.82 -3.95 1.34; H -1.77 -3.65 1.81; H -0.34 -4.71 1.97; H -1.06 -4.42 0.37; N -0.62 -1.76 0.29; H -1.94 -1.46 0.68; H -0.75 -2.20 -0.62"}], "lowest_complexes_found": [{"what": "the products' complex", "enthalpy_over_the_free_reactants_at_298_K_kJ_mol": {"ωB97M-V": 31.1, "PW6B95-D3(BJ)": 34.5, "PBE0-D3(BJ)": 33.2, "r²SCAN-D4": 23.8, "range": "10.7 kJ/mol, 35% of their mean size", "signs": "agree"}, "entropy_at_298_K_J_mol_K": -182.2, "parting": ["Ni–C 2.04 Å, order 0.60; summed over that group's 3 donor atoms, 1.18", "H–N 4.34 Å, order 0.00"], "forming": ["Ni–N 1.88 Å, order 0.86", "H–C 1.10 Å, order 0.96"], "charge_on_the_first_reactants_atoms_e": 0.17}]}, {"whole_spin": "triplet", "tries": 208, "path": "The lowest found. A lower one may exist.", "stages": [{"saddle_between": "the reactants' complex and the products' complex, by descents on the potential, whose saddle is like this one", "imaginary_mode_cm-1": "1435i", "enthalpy_over_the_free_reactants_at_298_K_kJ_mol": {"ωB97M-V": 88.6, "PW6B95-D3(BJ)": 88.5, "PBE0-D3(BJ)": 72.8, "r²SCAN-D4": 99.7, "range": "26.9 kJ/mol, 31% of their mean size", "signs": "agree"}, "of_which_zero_point_kJ_mol": -13.1, "entropy_at_298_K_J_mol_K": -163.2, "parting": ["Ni–C 2.26 Å, order 0.48; summed over that group's 3 donor atoms, 0.69", "H–N 1.39 Å, order 0.34"], "forming": ["Ni–N 1.97 Å, order 0.62", "H–C 1.34 Å, order 0.63"], "charge_on_the_first_reactants_atoms_e": 0.01, "spin_on_them": 1.87, "structure_Å": "Ni 0.00 0.00 0.00; C -2.22 0.35 -0.19; H -2.54 -0.64 -0.53; H -2.21 1.14 -0.96; C -2.36 0.69 1.14; H -2.18 1.75 1.39; C -2.51 -0.23 2.22; H -3.11 -1.12 2.01; H -2.72 0.21 3.21; C 2.19 0.41 -0.27; H 2.95 -0.09 0.34; C 1.64 -0.09 -1.48; H 1.92 -1.01 -1.99; C 0.65 0.85 -1.93; H 0.05 0.76 -2.83; C 0.60 1.90 -0.99; H -0.07 2.76 -1.03; C 1.53 1.62 0.05; H 1.71 2.24 0.93; C -0.31 -3.26 2.78; H -1.35 -3.02 3.02; H 0.32 -2.93 3.62; H -0.21 -4.36 2.71; C 0.12 -2.57 1.48; C -0.77 -3.03 0.32; H -0.47 -2.54 -0.62; H -0.70 -4.12 0.17; H -1.83 -2.77 0.52; C 1.58 -2.94 1.17; H 1.90 -2.48 0.22; H 1.71 -4.03 1.09; H 2.25 -2.57 1.96; N -0.03 -1.11 1.62; H -1.27 -0.73 2.12; H 0.64 -0.79 2.31"}]}], "rates": {"whole_spin": "triplet", "°C": [100, 200, 300, 400], "log10_rate_constant_cm3_per_molecule_and_s": {"ωB97M-V": [-26.8, -24.3, -22.7, -21.5], "PW6B95-D3(BJ)": [-26.8, -24.3, -22.7, -21.5], "PBE0-D3(BJ)": [-24.6, -22.6, -21.2, -20.2], "r²SCAN-D4": [-28.4, -25.6, -23.7, -22.3], "range": [3.8, 3.0, 2.5, 2.1]}, "ωB97M-V_log10_chance_per_collision": [-17.3, -14.9, -13.3, -12.1], "ωB97M-V_limited_at_300_°C_by": "a saddle", "ωB97M-V_tunnelling_factor_at_the_highest_saddle": [4.7, 2.5, 1.8, 1.5]}, "doubts": ["Some of these results are doubtful; see the notes after them."], "notes_on_the_results": {"doubts": ["The rate is the triplet path's, which the reactants in their lowest spins can reach only by a change of spin. That crossing wasn't calculated, and can make it far slower."]}, "run_times": ["search over shapes, conformers and spins, with the learned potential OrbMol-v2, 3 runs (9 to 19 atoms): 29 to 191 s each on 4 vCPUs (AMD EPYC).", "ωB97X-D3(BJ) relaxations and vibrations, and single points in four functionals, in PySCF, 2 runs (19 to 26 atoms): 1,217 to 7,919 s each on 8 vCPUs (Intel Xeon).", "ωB97X-D3(BJ) relaxations and vibrations, and single points in four functionals, in PySCF, 2 runs (9 to 16 atoms): 117 to 340 s each on 4 vCPUs (AMD EPYC).", "search over shapes, conformers and spins, with the learned potential OrbMol-v2 (26 atoms): 157 s on 16 vCPUs (AMD EPYC).", "search for a reaction's path, with the learned potential OrbMol-v2, 4 runs (35 atoms): 1,958 to 2,322 s each on 16 vCPUs (AMD EPYC).", "ωB97X-D3(BJ) saddle search and vibrations, and single points in four functionals, in PySCF, 2 runs (35 atoms): 5,299 to 8,262 s each on 16 vCPUs (AMD EPYC, Intel Xeon).", "ωB97X-D3(BJ) relaxation of a complex, its vibrations, and single points in four functionals, in PySCF (35 atoms): 6,488 s on 16 vCPUs (AMD EPYC)."]}